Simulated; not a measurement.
{"series": "Selective deposition: each precursor on a layer of benzotriazole on bare Cu(111)", "what_changes": "the precursor", "about": "These values are gathered from the members' own records, and the series may have further members that aren't given here. A pair of members is compared in the methods that have both. The methods disagree on it if two put it in opposite orders, each by more than any stated margin, and it's otherwise too close to tell if one is within that margin. Signs are counted likewise. A percentage is null where the mean size is within the margin. Agreement between methods doesn't show that they're right.", "quantities": [{"quantity": "the whole precursor's adsorption energy on the full layer, in eV", "methods_and_checks": ["Plane-wave PAW DFT on slabs in the DFT code. Learned potentials proposed the structures, r²SCAN+rVV10 converged them, and any other method is a single point on those. Energies have no zero-point terms. Each member has the fastest of its searched reactions, by transition-state theory at 250 °C and 10 Pa, so the sort can change along the series. A product can fall back until its by-product leaves, or until a further step uses it up, which is assumed to take a second. An H atom that splits off an arriving molecule on a metal is assumed not to return. The layer is one packing in a small periodic cell, on an ideal slab, and a missing molecule repeats in every cell. A real layer has a range of gaps, and boundaries and dirt, and can spread aside to make room. A co-reactant can also change it, as by hydrolysing a silane's remaining ligands. So these numbers don't say whether a real film grows. No barrier in a layer has been checked against a measurement. Forty cases on layers were searched again, from another seed and with twice the effort. In r²SCAN+rVV10, 76 bound states moved by 0.06 eV on average (5% of the binding), and three were lower by 0.2 to 0.9 eV. 126 reactions' tops moved by 0.15 eV (13% of their mean distance from the gas's level): 12 were lower by 0.2 to 1.3 eV, and 14 higher by 0.2 to 1.0. So the fastest rate at 250 °C moved over a hundredfold on 17 of 75 faces. Both searches share their potentials and their rules for sites, and can miss the same path. These are calculated steps on ideal slabs, and no forecast of whether or where a film grows, even where the methods agree. A rule that we built on such steps called 22 of 50 published cases of selective deposition rightly (44%), where always saying “no selectivity” gets 25."], "members": [{"member": "HfCl₄ [hafnium tetrachloride]", "r²SCAN+rVV10": -0.34, "rev-vdW-DF2": -0.28, "optB88-vdW": -0.44}, {"member": "RuO₄ [ruthenium tetroxide]", "note": "It binds more strongly beyond a barrier to its entry. It's held by a transfer of charge, with no bond, and so this depends on its coverage.", "r²SCAN+rVV10": -0.75, "rev-vdW-DF2": -0.62, "optB88-vdW": -0.76}]}, {"quantity": "the energy of the fastest reaction's top on the full layer, from the reactants, in eV", "methods_and_checks": ["Plane-wave PAW DFT on slabs in the DFT code. Learned potentials proposed the structures, r²SCAN+rVV10 converged them, and any other method is a single point on those. Energies have no zero-point terms. Each member has the fastest of its searched reactions, by transition-state theory at 250 °C and 10 Pa, so the sort can change along the series. A product can fall back until its by-product leaves, or until a further step uses it up, which is assumed to take a second. An H atom that splits off an arriving molecule on a metal is assumed not to return. The layer is one packing in a small periodic cell, on an ideal slab, and a missing molecule repeats in every cell. A real layer has a range of gaps, and boundaries and dirt, and can spread aside to make room. A co-reactant can also change it, as by hydrolysing a silane's remaining ligands. So these numbers don't say whether a real film grows. No barrier in a layer has been checked against a measurement. Forty cases on layers were searched again, from another seed and with twice the effort. In r²SCAN+rVV10, 76 bound states moved by 0.06 eV on average (5% of the binding), and three were lower by 0.2 to 0.9 eV. 126 reactions' tops moved by 0.15 eV (13% of their mean distance from the gas's level): 12 were lower by 0.2 to 1.3 eV, and 14 higher by 0.2 to 1.0. So the fastest rate at 250 °C moved over a hundredfold on 17 of 75 faces. Both searches share their potentials and their rules for sites, and can miss the same path. These are calculated steps on ideal slabs, and no forecast of whether or where a film grows, even where the methods agree. A rule that we built on such steps called 22 of 50 published cases of selective deposition rightly (44%), where always saying “no selectivity” gets 25."], "members": [{"member": "HfCl₄ [hafnium tetrachloride]", "note": "HfCl₄ → HfCl₃* + Cl*. Its top is a constrained structure, and no saddle.", "r²SCAN+rVV10": 1.81, "rev-vdW-DF2": 2.3, "optB88-vdW": 2.18}, {"member": "RuO₄ [ruthenium tetroxide]", "note": "[C₆H₃N₃]H* + RuO₄ → [C₆H₃N₃]ORuO₂(OH)*, where the inhibitor's group is in square brackets. Its top is a constrained structure, and no saddle.", "r²SCAN+rVV10": 0.08, "rev-vdW-DF2": 0.18, "optB88-vdW": 0.12}]}, {"quantity": "the whole precursor's adsorption energy on the layer with one molecule missing, in eV", "methods_and_checks": ["Plane-wave PAW DFT on slabs in the DFT code. Learned potentials proposed the structures, r²SCAN+rVV10 converged them, and any other method is a single point on those. Energies have no zero-point terms. Each member has the fastest of its searched reactions, by transition-state theory at 250 °C and 10 Pa, so the sort can change along the series. A product can fall back until its by-product leaves, or until a further step uses it up, which is assumed to take a second. An H atom that splits off an arriving molecule on a metal is assumed not to return. The layer is one packing in a small periodic cell, on an ideal slab, and a missing molecule repeats in every cell. A real layer has a range of gaps, and boundaries and dirt, and can spread aside to make room. A co-reactant can also change it, as by hydrolysing a silane's remaining ligands. So these numbers don't say whether a real film grows. No barrier in a layer has been checked against a measurement. Forty cases on layers were searched again, from another seed and with twice the effort. In r²SCAN+rVV10, 76 bound states moved by 0.06 eV on average (5% of the binding), and three were lower by 0.2 to 0.9 eV. 126 reactions' tops moved by 0.15 eV (13% of their mean distance from the gas's level): 12 were lower by 0.2 to 1.3 eV, and 14 higher by 0.2 to 1.0. So the fastest rate at 250 °C moved over a hundredfold on 17 of 75 faces. Both searches share their potentials and their rules for sites, and can miss the same path. These are calculated steps on ideal slabs, and no forecast of whether or where a film grows, even where the methods agree. A rule that we built on such steps called 22 of 50 published cases of selective deposition rightly (44%), where always saying “no selectivity” gets 25."], "members": [{"member": "HfCl₄ [hafnium tetrachloride]", "r²SCAN+rVV10": -1.59, "rev-vdW-DF2": -1.07, "optB88-vdW": -1.32}, {"member": "RuO₄ [ruthenium tetroxide]", "note": "It binds more strongly beyond a barrier to its entry. It's held by a transfer of charge, with no bond, and so this depends on its coverage.", "r²SCAN+rVV10": -0.77, "rev-vdW-DF2": -0.53, "optB88-vdW": -0.67}]}, {"quantity": "the energy of the fastest reaction's top on the layer with one molecule missing, from the reactants, in eV", "methods_and_checks": ["Plane-wave PAW DFT on slabs in the DFT code. Learned potentials proposed the structures, r²SCAN+rVV10 converged them, and any other method is a single point on those. Energies have no zero-point terms. Each member has the fastest of its searched reactions, by transition-state theory at 250 °C and 10 Pa, so the sort can change along the series. A product can fall back until its by-product leaves, or until a further step uses it up, which is assumed to take a second. An H atom that splits off an arriving molecule on a metal is assumed not to return. The layer is one packing in a small periodic cell, on an ideal slab, and a missing molecule repeats in every cell. A real layer has a range of gaps, and boundaries and dirt, and can spread aside to make room. A co-reactant can also change it, as by hydrolysing a silane's remaining ligands. So these numbers don't say whether a real film grows. No barrier in a layer has been checked against a measurement. Forty cases on layers were searched again, from another seed and with twice the effort. In r²SCAN+rVV10, 76 bound states moved by 0.06 eV on average (5% of the binding), and three were lower by 0.2 to 0.9 eV. 126 reactions' tops moved by 0.15 eV (13% of their mean distance from the gas's level): 12 were lower by 0.2 to 1.3 eV, and 14 higher by 0.2 to 1.0. So the fastest rate at 250 °C moved over a hundredfold on 17 of 75 faces. Both searches share their potentials and their rules for sites, and can miss the same path. These are calculated steps on ideal slabs, and no forecast of whether or where a film grows, even where the methods agree. A rule that we built on such steps called 22 of 50 published cases of selective deposition rightly (44%), where always saying “no selectivity” gets 25."], "members": [{"member": "HfCl₄ [hafnium tetrachloride]", "note": "HfCl₄ → HfCl₃* + Cl*. Somewhere on its path inhibitors have moved across the face, with no barrier calculated for that.", "r²SCAN+rVV10": -0.43, "rev-vdW-DF2": 0.15, "optB88-vdW": 0.07}, {"member": "RuO₄ [ruthenium tetroxide]", "note": "RuO₄ → RuO₄*, between the inhibitors. Its top is a constrained structure, and no saddle. Somewhere on its path inhibitors have moved across the face, with no barrier calculated for that.", "r²SCAN+rVV10": -0.54, "rev-vdW-DF2": -0.24, "optB88-vdW": -0.45}]}]}